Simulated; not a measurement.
{"formula": "Po3Br", "space_group": "P-1", "property": "orbital make-up of the electronic states", "method": {"name": "r²SCAN+rVV10, with Löwdin's projections of the states", "program": "our DFT code", "known_error": "In our tests on 61 crystals, our DFT code and VASP agreed within 0.05 eV on a centre and 1 point on a share nine times in ten, but another choice of orbitals often changes a share by 10 to 60% of itself, and typically moves a centre by 0.1 eV, or by 0.3 for an early metal's d and 0.7 for a metal's p."}, "notes": ["Our DFT code projects the states on free atoms' orbitals, made orthogonal by Löwdin's method, and our own script averages over energy, so counts and shares are approximate.", "A shell's centre is the mean energy of the middle 80% of its filled states, over all its element's atoms, and its marks are the means around their 10% and 90% points. Its count includes its share of the bonds, so a formally empty shell has one too.", "Energies are from the Fermi level, and states are counted down to −17 eV. A shell may have gaps between its marks, so its centre is a mean and needn't be a level. Weight in a distant band can pull a mark far out, and the centre too.", "Densities of states are of both spins, and are converged to about 5%, except beside narrow peaks and in dips. Those at the Fermi level are averaged over about 0.1 eV, so beside a steep edge they take in its tail.", "The rest of the states lies in shells that aren't named, such as most elements' outer s, or in no orbital, as between the atoms.", "These states are calculated without spin–orbit coupling, which would split Br 4p and Po 6p.", "The remaining notes are on the crystal's structure and ground state.", "Nearly all the compounds of Po from which the hull is built are copies of like elements' compounds, so a missing competing phase is likelier than usual."], "caution": "The crystal's structure or ground state is in some doubt; see the notes after the results.", "values": {"filled_shells": {"Po 6p": {"electrons_per_atom": 3.8, "centre_eV": -3.25, "lower_mark_eV": null, "upper_mark_eV": -1.0}, "Br 4p": {"electrons_per_atom": 5.5, "centre_eV": -2.95, "lower_mark_eV": -4.7, "upper_mark_eV": -1.6}}, "states_at_the_fermi_level_per_eV_per_atom": 0.037, "mean_states_per_eV_per_atom_in_ranges_from_the_fermi_level": {"−1.5 to 0 eV": 0.43, "−0.3 to 0 eV": 0.037, "0 to 0.3 eV": 0.17, "0 to 1.5 eV": 0.55}, "shares_at_the_fermi_level_percent": {"Po 6p": 89, "Br 4p": 5, "the rest": 5}, "states_at_the_fermi_level_per_eV_per_atom_of_its_element": {"Po 6p": 0.044, "Br 4p": 0.008}}, "structure": {"cell": {"a": 7.157, "b": 7.368, "c": 5.793, "alpha": 93.06, "beta": 95.62, "gamma": 105.48}, "sites": [["Po", "2i", 0.0365, 0.2267, 0.2724], ["Po", "2i", 0.2343, 0.8634, 0.3691], ["Po", "2i", 0.3191, 0.5288, 0.6063], ["Br", "2i", 0.4036, 0.2057, -0.032]], "relaxed_in": "r²SCAN+rVV10", "starting_structure": "a guess, made by putting other elements into another crystal's structure, with its cell estimated from like compounds, by learned potentials and a fit to DFT's volumes"}, "ground_state": {"method": "r²SCAN+rVV10", "program": "our DFT code", "energy_above_hull_meV_per_atom": 52, "magnetic_order": "none"}, "notes_on_the_results": {"notes": ["Part of Po 6p lies far down, among the s bands, which pull its lower mark down to −6.2 eV, so that isn't given as a value.", "Within 1.5 eV of the Fermi level the density of states, per eV and atom and averaged over about 0.1 eV, is highest (1.21) at the upper end of that range. Within 1.5 eV of the Fermi level it is lowest (0.026) at −0.05 eV.", "The remaining notes are on the crystal's structure and ground state.", "The crystal's relaxation moved far from the starting structure.", "The ground state's bands, in r²SCAN+rVV10, touch or overlap only slightly, and that functional can close a real gap.", "Spin–orbit coupling takes the ground state's density of states at the Fermi level from 0.04 to 0.11 per eV per atom."]}, "run_times": {"this_property": ["Our DFT code, r²SCAN+rVV10 single point with density of states (8 atoms, 100 k-points, 1,200-point k-mesh for the density of states): 2.0 min on 16 vCPUs (Intel Xeon)."]}}